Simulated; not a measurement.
{"series": "incorporation of an adatom, as the crystal changes (dopant: S; face: (001)-2×1; cover: none)", "what_changes": "the crystal", "about": "These values are gathered from the members' own records, and the series may have further members that aren't given here. A pair of members is compared in the methods that have both. The methods disagree on it if two put it in opposite orders, each by more than any stated margin, and it's otherwise too close to tell if one is within that margin. Signs are counted likewise. A percentage is null where the mean size is within the margin. Agreement between methods doesn't show that they're right.", "quantities": [{"quantity": "the incorporation energy, in eV", "methods_and_checks": ["Plane-wave PAW DFT on slabs in the DFT code, with no zero-point terms. A learned potential proposed the structures, r²SCAN+rVV10 converged them, and any other method is a single point on those. This sort of energy hasn't been checked against measurements. RPBE has no dispersion term, so can put a state that dispersion binds, as it does a large adsorbed molecule, far too high. The methods' agreement is therefore also counted without it."], "members": [{"member": "Ge", "r²SCAN+rVV10": 0.07, "HSE06-D3(BJ)": 0.12, "rev-vdW-DF2": -0.24, "RPBE": -0.15}, {"member": "Si", "r²SCAN+rVV10": 0.56, "HSE06-D3(BJ)": 0.63, "rev-vdW-DF2": 0.42, "RPBE": 0.54}], "agreement": {"margin": 0.03, "all methods but RPBE": {"on_each_member's_sign": {"agree": 1, "disagree": 1}, "on_each_pair's_order": {"agree": 1, "disagree": 0}}, "all methods": {"on_each_member's_sign": {"agree": 1, "disagree": 1}, "on_each_pair's_order": {"agree": 1, "disagree": 0}}, "HSE06-D3(BJ) against r²SCAN+rVV10": {"on_each_member's_sign": {"agree": 2, "disagree": 0}, "on_each_pair's_order": {"agree": 1, "disagree": 0}, "mean_difference": 0.06, "mean_absolute_difference_as_percent_of_the_mean_size": 19.0, "mean_absolute_difference_in_changes_between_members_as_percent_of_their_mean_size": 4.1}, "rev-vdW-DF2 against r²SCAN+rVV10": {"on_each_member's_sign": {"agree": 1, "disagree": 1}, "on_each_pair's_order": {"agree": 1, "disagree": 0}, "mean_difference": -0.225, "mean_absolute_difference_as_percent_of_the_mean_size": 71.4, "mean_absolute_difference_in_changes_between_members_as_percent_of_their_mean_size": 34.7}, "RPBE against r²SCAN+rVV10": {"on_each_member's_sign": {"agree": 1, "disagree": 1}, "on_each_pair's_order": {"agree": 1, "disagree": 0}, "mean_difference": -0.12, "mean_absolute_difference_as_percent_of_the_mean_size": 38.1, "mean_absolute_difference_in_changes_between_members_as_percent_of_their_mean_size": 40.8}}}]}